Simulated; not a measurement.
{"formula": "Y4Ti3GeO14", "space_group": "R-3m", "property": "phonon spectrum", "method": {"name": "harmonic phonons by finite displacements in r²SCAN", "program": "The DFT code for the forces and phonopy 4.13 for the interpolation, with our own scripts for the force constants and sums", "known_error": "In our tests of r²SCAN on insulators without moments, the highest optical frequency at Γ, without any longitudinal shift, was typically 1.3% from the measured one (91 crystals) and the entropy at 298 K 1.2% (62), with nine in ten within about 6 and 4%, but one soft polar mode was 30% too low."}, "notes": ["The force constants are from frozen waves at 4 distinct wavevectors, on a superlattice that is at least 14 Å across.", "The LO–TO splitting is from Born charges and ε∞ found by perturbation theory with r²SCAN.", "The sums over the modes are given whether or not the crystal survives to each temperature, and leave out anharmonicity and thermal expansion.", "An instability between the calculated wavevectors could be missed, as could a weak one to a uniform strain.", "The Debye temperature is that of a Debye spectrum with the same mean frequency, and can lie far from the usual one, which rests on the sound waves.", "The dispersion's lines are in the reciprocal axes of the conventional cell, and run from Γ up to the wave that doubles the primitive cell. A point with * is interpolated, which is least sure for the lowest branches, and can make a real mode imaginary. At ζ = 0 the longitudinal modes have their shift for that direction.", "Wavevectors q are in the reciprocal axes of the conventional cell.", "The remaining notes are on the crystal's structure and ground state.", "In a wide-gap oxide of Ti, V, Nb, Ta, Mo or W, the gap in r²SCAN is typically 0 to 15% below the measured edge of absorption, by our tests."], "structure": {"cell": {"a": 7.116, "c": 17.373}, "sites": [["Y", "3a", 0, 0, 0], ["Y", "9d", 0.5, 0, 0.5], ["Ti", "9e", 0.5, 0, 0], ["Ge", "3b", 0, 0, 0.5], ["O", "6c", 0, 0, 0.1255], ["O", "18h", 0.132, 0.868, 0.4435], ["O", "18h", 0.1362, 0.8638, 0.6949]], "relaxed_in": "r²SCAN", "starting_structure": "a guess, made by putting other elements into another crystal's structure, and relaxing or resizing it with learned potentials"}, "values": {"has_imaginary_modes": false, "highest_frequency_cm-1": 808, "optical_frequencies_at_gamma_cm-1": [27, 57, 57, 77, 82, 82, 93, 93, 120, 120, 138, 163, 177, 177, 208, 208, 222, 222, 237, 258, 272, 272, 274, 282, 282, 301, 301, 305, 311, 311, 320, 333, 337, 337, 375, 375, 388, 410, 445, 445, 457, 457, 460, 460, 472, 472, 473, 519, 537, 537, 546, 546, 546, 561, 573, 576, 583, 583, 660, 660, 779, 781, 781], "frequencies_at_zone_boundary_cm-1": {"q = (0, 0, 3/2)": [30, 67, 67, 74, 82, 82, 89, 89, 131, 131, 168, 171, 171, 195, 195, 207, 207, 209, 209, 211, 211, 228, 241, 241, 245, 289, 289, 294, 294, 299, 299, 329, 329, 336, 351, 354, 354, 371, 395, 395, 410, 410, 424, 438, 438, 442, 476, 476, 476, 476, 480, 505, 548, 572, 573, 576, 576, 598, 598, 600, 635, 635, 700, 792, 792, 803], "q = (0, 1/2, 1)": [55, 71, 73, 80, 90, 98, 99, 123, 138, 144, 153, 172, 178, 195, 195, 212, 217, 219, 225, 228, 231, 237, 246, 264, 278, 280, 285, 286, 306, 313, 328, 331, 335, 335, 355, 357, 370, 372, 376, 389, 390, 399, 417, 422, 438, 438, 438, 470, 476, 480, 484, 523, 557, 558, 563, 584, 586, 588, 596, 607, 634, 661, 752, 752, 797, 800], "q = (1/2, 0, 1/2)": [56, 68, 71, 84, 85, 92, 100, 109, 132, 134, 140, 155, 160, 190, 198, 198, 203, 205, 233, 235, 237, 243, 255, 256, 257, 277, 290, 298, 300, 313, 323, 327, 335, 336, 336, 362, 375, 381, 383, 385, 398, 415, 420, 435, 437, 459, 466, 470, 475, 477, 481, 524, 539, 572, 575, 575, 577, 586, 590, 598, 654, 662, 703, 786, 787, 798]}, "dispersion_cm-1": {"(ζ, 0, 0)": {"ζ = 0": [0, 0, 0, 27, 57, 59, 77, 82, 92, 93, 100, 120, 138, 160, 163, 177, 182, 208, 216, 222, 237, 258, 272, 272, 274, 276, 282, 301, 301, 305, 308, 311, 320, 321, 333, 337, 337, 375, 388, 410, 445, 445, 454, 457, 457, 460, 471, 472, 473, 519, 531, 537, 537, 546, 546, 561, 573, 576, 583, 583, 658, 660, 728, 779, 781, 781], "ζ = 3/4*": [44, 70, 75, 81, 83, 91, 100, 114, 137, 155, 162, 166, 173, 179, 180, 194, 198, 207, 214, 218, 224, 235, 252, 262, 264, 272, 282, 294, 295, 315, 316, 322, 332, 336, 354, 358, 362, 368, 385, 388, 401, 413, 426, 430, 450, 453, 460, 469, 476, 482, 485, 512, 547, 569, 571, 575, 577, 590, 593, 600, 642, 651, 717, 777, 791, 803], "ζ = 3/2": [55, 71, 73, 80, 90, 98, 99, 123, 138, 144, 153, 172, 178, 195, 195, 212, 217, 219, 225, 228, 231, 237, 246, 264, 278, 280, 285, 286, 306, 313, 328, 331, 335, 335, 355, 357, 370, 372, 376, 389, 390, 399, 417, 422, 438, 438, 438, 470, 476, 480, 484, 523, 557, 558, 563, 584, 586, 588, 596, 607, 634, 661, 752, 752, 797, 800]}, "(ζ, ζ, 0)": {"ζ = 0": [0, 0, 0, 27, 57, 59, 77, 82, 92, 93, 100, 120, 138, 160, 163, 177, 182, 208, 216, 222, 237, 258, 272, 272, 274, 276, 282, 301, 301, 305, 308, 311, 320, 321, 333, 337, 337, 375, 388, 410, 445, 445, 454, 457, 457, 460, 471, 472, 473, 519, 531, 537, 537, 546, 546, 561, 573, 576, 583, 583, 658, 660, 728, 779, 781, 781], "ζ = 1/3*": [65, 70, 78, 89, 90, 100, 100, 129, 131, 155, 158, 177, 184, 187, 190, 195, 200, 214, 215, 231, 234, 260, 262, 264, 274, 279, 287, 298, 302, 310, 312, 321, 341, 342, 353, 356, 358, 369, 382, 384, 390, 399, 423, 434, 436, 440, 462, 468, 474, 476, 482, 521, 548, 563, 570, 578, 582, 589, 598, 602, 647, 659, 728, 763, 791, 808], "ζ = 1/2": [55, 71, 73, 80, 90, 98, 99, 123, 138, 144, 153, 172, 178, 195, 195, 212, 217, 219, 225, 228, 231, 237, 246, 264, 278, 280, 285, 286, 306, 313, 328, 331, 335, 335, 355, 357, 370, 372, 376, 389, 390, 399, 417, 422, 438, 438, 438, 470, 476, 480, 484, 523, 557, 558, 563, 584, 586, 588, 596, 607, 634, 661, 752, 752, 797, 800]}, "(0, 0, ζ)": {"ζ = 0": [0, 0, 0, 27, 57, 57, 77, 82, 82, 93, 93, 120, 120, 140, 177, 177, 192, 208, 208, 222, 222, 256, 258, 272, 272, 282, 282, 301, 301, 301, 311, 311, 320, 333, 337, 337, 360, 375, 375, 393, 438, 445, 457, 457, 460, 460, 470, 472, 472, 519, 537, 537, 541, 546, 546, 546, 573, 576, 583, 583, 660, 660, 736, 779, 781, 781], "ζ = 3/4*": [29, 54, 54, 69, 69, 76, 86, 86, 117, 120, 120, 145, 145, 171, 185, 185, 204, 204, 204, 219, 219, 230, 241, 241, 261, 284, 290, 290, 304, 304, 321, 321, 329, 339, 352, 355, 355, 371, 371, 379, 431, 434, 434, 444, 457, 457, 466, 466, 476, 505, 505, 509, 547, 560, 565, 565, 575, 584, 590, 590, 649, 649, 718, 787, 787, 793], "ζ = 3/2": [30, 67, 67, 74, 82, 82, 89, 89, 131, 131, 168, 171, 171, 195, 195, 207, 207, 209, 209, 211, 211, 228, 241, 241, 245, 289, 289, 294, 294, 299, 299, 329, 329, 336, 351, 354, 354, 371, 395, 395, 410, 410, 424, 438, 438, 442, 476, 476, 476, 476, 480, 505, 548, 572, 573, 576, 576, 598, 598, 600, 635, 635, 700, 792, 792, 803]}}, "density_of_states": {"bin_width_cm-1": 50, "percent_of_modes": [1, 9, 6, 9, 9, 9, 10, 9, 7, 8, 3, 10, 2, 2, 2, 4, 1]}, "mean_frequency_cm-1": 357, "mean_frequency_by_element_cm-1": {"Y": 161, "Ti": 288, "Ge": 270, "O": 434}, "debye_temperature_of_the_mean_frequency_K": 684, "widest_gap_cm-1": 38, "branch_groups": [{"branches": 60, "range_cm-1": [0, 607], "kinetic_energy_percent": {"O": 61, "Y": 20, "Ti": 15}}, {"branches": 2, "range_cm-1": [634, 662], "kinetic_energy_percent": {"O": 97}}, {"branches": 4, "range_cm-1": [700, 808], "kinetic_energy_percent": {"O": 93}}], "zero_point_energy_meV_per_atom": 66.3, "vibrational_free_energy_meV_per_atom": {"50 K": 66, "100 K": 65, "200 K": 56, "298 K": 39, "600 K": -47, "1000 K": -216}, "vibrational_entropy_J_per_K_mol_atoms": {"50 K": 1.4, "100 K": 4.8, "200 K": 12.5, "298 K": 19.4, "600 K": 34.4, "1000 K": 46.5}, "isochoric_heat_capacity_J_per_K_mol_atoms": {"50 K": 2.8, "100 K": 7.5, "200 K": 15.1, "298 K": 19.1, "600 K": 23.1, "1000 K": 24.3}, "isochoric_specific_heat_at_298_K_J_per_g_K": 0.528, "mean_on_site_force_constant_N_per_m": {"Y": 207, "Ti": 298, "Ge": 383, "O": 206}, "rms_displacement_along_one_axis_at_298_K_Å": {"Y": 0.095, "Ti": 0.077, "Ge": 0.055, "O": 0.073}, "rms_displacement_along_one_axis_at_0_K_Å": {"Y": 0.042, "Ti": 0.042, "Ge": 0.033, "O": 0.054}, "rms_displacement_by_axis_at_298_K_Å": {"Y": {"c": 0.081, "perpendicular to c": 0.101}, "Ti": {"c": 0.066, "perpendicular to c": 0.081}, "Ge": {"c": 0.053, "perpendicular to c": 0.056}, "O": {"c": 0.072, "perpendicular to c": 0.074}}}, "ground_state": {"method": "r²SCAN", "program": "dft", "energy_above_hull_meV_per_atom": 6, "magnetic_order": "none"}, "notes_on_the_results": {"notes": ["The optical frequencies at Γ are without the shift of the longitudinal modes, which takes none above the highest.", "The zone's boundary is listed only where a wave doubles the cell. The softest mode there has 100% of its kinetic energy on Y, and moves the atoms mostly perpendicular to c. Y moves furthest."]}, "run_times": {"this_property": ["r²SCAN single point (22 atoms, 4×4×4 k-mesh): 14 s on 4 vCPUs (AMD EPYC).", "r²SCAN single point, 70 runs: from 8 s (22 atoms, 4×4×4 k-mesh) to 33 s (44 atoms, 32 k-points) on 16 vCPUs, summing to 21 min.", "r²SCAN DFPT permittivity and Born charges with their ground state (22 atoms, 50 k-points, further k-points of its own for the field's response): 19 s on 16 vCPUs (AMD EPYC).", "phonopy, phonon spectrum and thermal properties from given force constants (22 atoms): 4 s on 4 vCPUs (AMD EPYC).", "phonopy, phonon density of states from given force constants (22 atoms): 2 s on 4 vCPUs (AMD EPYC).", "phonopy, phonon dispersion from given force constants (22 atoms): 2 s on 4 vCPUs (AMD EPYC).", "Together these used 5.8 vCPU-hours."]}}